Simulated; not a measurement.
{"material": "Cm AlGa₃N₄(010) [wurtzite (11-20)] on P-43m Cu₃VS₄(100)", "family": "junctions of semiconductors and insulators", "design": {"substrate": "Cu3VS4", "film": "AlGa3N4", "fit": 1}, "method": "One abrupt interface between two stoichiometric slabs in vacuum, at 0 K, with the film strained to the substrate. Indices are on the axes of each space group's standard setting. Each crystal was relaxed beforehand in r²SCAN+rVV10 in VASP. The learned potential PET-MAD ranked its faces and endings, and with D3 chose the arrangement, and but for magnetic metals and some other magnets set the film's thinning and inner displacements and each slab's far face, which DFT holds as they are. r²SCAN+rVV10 in our DFT code (PAW, 480 eV, dipole correction) relaxed up to 6 Å on each side of the interface, and the same atoms of each slab alone, for up to three pairs of endings. The values are those of the pair with the highest work of separation less the cost of its two cuts, which is the potential's less what the bare slabs gain in DFT. That pair's bare substrate is then looked up in a table, made once beforehand, of the slabs that this library's calculations relaxed for the same cut of that face. The lowest in the same cell and on the same k-mesh is taken, unless one on another mesh, or in a smaller cell that tiles this one, is clearly lower. Any with more paired anions is passed over. The table's slab is run as it stands, in this cell and on this k-mesh, and here it's 0.25 J/m² lower than the search's own. So the work of separation, the substrate's bare levels and the dipole are that slab's. The bare film is the search's own, and may not be its lowest. The field that carries the joined cell's band edges to the interface is still fitted with the search's own slab. Band edges are those of the unstrained bulk crystals in HSE06, plus any spin–orbit shift, lined up by the atoms' potentials in each slab's middle, and followed to the interface along any field there. The spin–orbit shifts of Cu₃VS₄ and AlGa₃N₄ are from r²SCAN in VASP.", "check_against_measurements": {"summary": "The valence offsets were compared with published measurements on 103 pairs, whatever face was measured, and the conduction offsets on 40, many of them derived from measured gaps. They were 0.91 and 0.93 eV off (root mean square). Half of the valence offsets were within 0.38 eV, but 19 missed by over 1 eV, and the worst by 3.9 eV. Sorted afterwards, those with a face that is said to be made neutral by a partly filled plane, or with a warning of a field, did no better than predicting no change, and those with a gap of over 6 eV were about 1.2 eV off. The work and the dipole are unchecked. About a fifth of the library was added after this comparison: most of its magnets, ordered alloys and semimetals, every crystal of over 24 atoms, and those with Pr, Nd or a noble gas.", "properties": {"valence offset": {"bar": "missed, with a mean error in a change of 0.92 eV, against a bar of 0.35 and 1.76 for predicting no change", "least_change_taken_as_resolved": "0.95 eV"}, "conduction offset": {"bar": "missed, with a mean error in a change of 0.70 eV, against a bar of 0.35 and 1.42 for predicting no change", "least_change_taken_as_resolved": "0.95 eV"}}}, "known_limit": "Our DFT code often warns that a k-mesh, which is shifted off Γ, lacks the crystal's symmetry. For 107 bulk crystals with that warning, the HSE06 gaps were within 0.1 eV of VASP's. Its effect on the slabs is untested.", "warnings": ["AlGa₃N₄ is a small ordered cell, which stands for a crystal whose mixed atoms are usually disordered. Its gap and band edges may differ from a random one's by a few tenths of an eV.", "Nothing tests how far the two crystals would react in time, or whether this interface could be grown. Other faces, endings or oxygen contents can give very different values."], "caution": "Some of these results are doubtful; see the notes after them.", "substrate": {"formula": "Cu3VS4", "space_group": "P-43m", "lattice_lengths_A": [5.342, 5.342, 5.342], "face": "(100)", "cells_in_the_ending": 2, "outer_planes_before_relaxing": "Cu, S₄ at 1.4 Å, Cu₄V₂ at 2.7 Å", "on_the_relaxed_bare_face": "each element's outermost atom lies at a depth of 0.0 Å for S, 1.2 Å for Cu and 1.3 Å for V", "hse06_gap_eV": 2.0, "r2scan_rvv10_gap_without_spin_orbit_coupling_eV": 1.19, "spin_orbit_coupling_included": true, "bare_ionisation_energy_eV": 6.42, "bare_electron_affinity_eV": 4.42}, "film": {"formula": "AlGa3N4", "space_group": "Cm", "lattice_lengths_A": [11.642, 3.161, 5.475], "face": "(010)", "cells_in_the_ending": 1, "outer_planes_before_relaxing": "AlGa₃N₄, AlGa₃N₄ at 1.6 Å", "on_the_relaxed_bare_face": "each element's outermost atom lies at a depth of 0.0 Å for N, 0.2 Å for Ga and 0.3 Å for Al", "note": "The lattice lengths are the unstrained crystal's, and the bare levels the strained film's.", "hse06_gap_eV": 3.73, "r2scan_rvv10_gap_without_spin_orbit_coupling_eV": 2.87, "spin_orbit_coupling_included": true, "bare_ionisation_energy_eV": 6.72, "bare_electron_affinity_eV": 2.98}, "fit": "2 cells of AlGa₃N₄(010) on 4 of Cu₃VS₄(100), with [001] along [001], in 114.2 Å² and 352 atoms; the film is strained by +4.0% and −2.4% in the plane and +0.1% along its normal", "values": {"valence_offset_eV": -0.11, "conduction_offset_eV": 1.62, "work_of_separation_J_per_m2": 0.99, "shortest_distance_across_A": 1.89, "interface_dipole_eV": 0.18, "alignment": "between types I and II, as the two valence edges are nearly level"}, "standard_errors": {}, "definitions": {"valence_offset_eV": "The film's valence edge less the substrate's.", "conduction_offset_eV": "The film's conduction edge less the substrate's.", "work_of_separation_J_per_m2": "The energy to part the interface into two relaxed slabs, with the film still strained.", "shortest_distance_across_A": "The shortest distance between an atom of the substrate and one of the film.", "interface_dipole_eV": "How far joining raises the film's levels against the substrate's, from where a common vacuum level puts them."}, "search": ["the learned potential PET-MAD, with D3's dispersion, relaxed 32 placings, and has a work of separation of 1.29 J/m² for this one, against its own bare slabs", "Cu₃VS₄(100) is made neutral by a partly filled outer plane, and ends, before relaxing and in 2 cells of its face, in Cu, S₄ at 1.4 Å, Cu₄V₂ at 2.7 Å", "AlGa₃N₄ ends, before relaxing and in one cell of its face, in AlGa₃N₄, AlGa₃N₄ at 1.6 Å", "AlGa₃N₄'s indices are on its ordered cell's axes, and its (010) is the (11-20) face of its parent wurtzite"], "other_endings": [], "bonding": "shortest distance across 1.89 Å (N–Cu, the film's atom first); contacts within 1.17 times their covalent radii and 0.7 Å of both atoms' shortest: N–Cu 1.8 per nm² at 1.89 Å, Al–S 1.8 per nm² at 2.51–2.63 Å, Ga–S 2.6 per nm² at 2.55–2.60 Å", "structure": {"cell_A": [[0.0, 10.684, 0.0], [-10.684, 0.0, 0.0], [0.0, 0.0, 60.48]], "symbols": "Cu S S S S Cu Cu V Cu Cu V S S S S Cu Cu S S S S Cu Cu V Cu Cu V S S S S Cu Cu S S S S Cu Cu V Cu Cu V S S S S Cu Cu S S S S Cu Cu V Cu Cu V S S S S Cu Cu S S S S Cu Cu V Cu Cu V S S S S Cu Cu S S S S Cu Cu V Cu Cu V S S S S Cu Cu S S S S Cu Cu V Cu Cu V S S S S Cu Cu S S S S Cu Cu V Cu Cu V S S S S Cu Cu S S S S Cu Cu V Cu Cu V S S S S Cu Cu S S S S Cu Cu V Cu Cu V S S S S Cu Ga Ga Ga Al N N N N Ga Ga Ga Al N N N N Ga Ga Ga Al N N N N Ga Ga Ga Al N N N N Ga Ga Ga Al N N N N Ga Ga Ga Al N N N N Ga Ga Ga Al N N N N Ga Ga Ga Al N N N N Ga Ga Ga Al N N N N Ga Ga Ga Al N N N N Ga Ga Ga Al N N N N Ga Ga Ga Al N N N N Ga Ga Ga Al N N N N Ga Ga Ga Al N N N N Ga Ga Ga Al N N N N Ga Ga Ga Al N N N N Ga Ga Ga Al N N N N Ga Ga Ga Al N N N N Ga Ga Ga Al N N N N Ga Ga Ga Al N N N N Ga Ga Ga Al N N N N Ga Ga Ga Al N N N N Ga Ga Ga Al N N N N Ga Ga Ga Al N N N N", "substrate_atoms": 160, "positions_from_the_learned_potential_A": [[-2.68, 8.01, 7.86], [-6.72, 3.96, 9.03], [-9.32, 1.37, 9.03], [-1.42, 3.92, 9.0], [-9.27, 6.75, 9.0], [-10.68, 7.97, 10.29], [-8.06, 5.35, 10.29], [-2.67, 8.01, 10.34], [-0.01, 2.7, 10.29], [-2.64, 5.33, 10.29], [-2.67, 2.67, 10.24], [-9.29, 3.94, 11.59], [-1.41, 6.74, 11.59], [-9.29, 9.28, 11.55], [-6.74, 6.74, 11.55], [-2.67, 8.02, 12.99], [-2.67, 2.67, 12.95], [-6.74, 3.95, 14.37], [-9.29, 1.4, 14.37], [-1.4, 3.95, 14.37], [-9.29, 6.74, 14.37], [-0.0, 8.01, 15.64], [-8.01, 5.34, 15.64], [-2.67, 8.01, 15.64], [0.0, 2.67, 15.64], [-2.67, 5.34, 15.64], [-2.67, 2.67, 15.64], [-9.29, 3.95, 16.92], [-1.4, 6.74, 16.92], [-9.29, 9.29, 16.92], [-6.74, 6.74, 16.92], [-2.67, 8.01, 18.31], [-2.67, 2.67, 18.31], [-6.74, 3.95, 19.71], [-9.29, 1.4, 19.71], [-1.4, 3.95, 19.71], [-9.29, 6.74, 19.71], [-0.0, 8.01, 20.98], [-8.01, 5.34, 20.98], [-2.67, 8.01, 20.98], [0.0, 2.67, 20.98], [-2.67, 5.34, 20.98], [-2.67, 2.67, 20.98], [-9.29, 3.95, 22.26], [-1.4, 6.74, 22.26], [-9.29, 9.29, 22.26], [-6.74, 6.74, 22.26], [-2.67, 8.01, 23.66], [-2.67, 2.67, 23.66], [-6.74, 3.95, 25.05], [-9.29, 1.4, 25.05], [-1.4, 3.95, 25.05], [-9.29, 6.74, 25.05], [-0.0, 8.01, 26.33], [-8.01, 5.34, 26.33], [-2.67, 8.01, 26.33], [0.0, 2.67, 26.33], [-2.67, 5.34, 26.33], [-2.67, 2.67, 26.33], [-9.29, 3.95, 27.6], [-1.4, 6.74, 27.6], [-9.29, 9.29, 27.6], [-6.74, 6.74, 27.6], [-2.64, 8.04, 29.02], [-2.69, 2.65, 28.99], [-6.74, 3.96, 30.44], [-9.26, 1.42, 30.43], [-1.4, 3.94, 30.35], [-9.32, 6.71, 30.39], [-10.66, 8.01, 31.71], [-8.04, 5.36, 31.71], [-2.66, 8.03, 31.73], [-10.67, 2.74, 31.66], [-2.59, 5.37, 31.7], [-2.68, 2.67, 31.61], [-9.27, 3.94, 32.97], [-1.37, 6.79, 33.01], [-9.24, 9.3, 32.91], [-6.67, 6.78, 32.9], [-1.88, 3.45, 33.88], [-8.02, 2.67, 7.86], [-1.38, 9.3, 9.03], [-3.97, 6.71, 9.03], [-6.76, 9.26, 9.0], [-3.93, 1.41, 9.0], [-5.34, 2.62, 10.29], [-2.71, 0.0, 10.29], [-8.02, 2.67, 10.34], [-5.35, 8.05, 10.29], [-7.98, 10.67, 10.29], [-8.02, 8.01, 10.24], [-3.95, 9.28, 11.59], [-6.75, 1.39, 11.59], [-3.95, 3.94, 11.55], [-1.4, 1.39, 11.55], [-8.02, 2.67, 12.99], [-8.01, 8.01, 12.95], [-1.4, 9.29, 14.37], [-3.95, 6.74, 14.37], [-6.74, 9.29, 14.37], [-3.95, 1.4, 14.37], [-5.34, 2.67, 15.64], [-2.67, 0.0, 15.64], [-8.01, 2.67, 15.64], [-5.34, 8.01, 15.64], [-8.01, 0.0, 15.64], [-8.01, 8.01, 15.64], [-3.95, 9.29, 16.92], [-6.74, 1.4, 16.92], [-3.95, 3.95, 16.92], [-1.4, 1.4, 16.92], [-8.01, 2.67, 18.31], [-8.01, 8.01, 18.31], [-1.4, 9.29, 19.71], [-3.95, 6.74, 19.71], [-6.74, 9.29, 19.71], [-3.95, 1.4, 19.71], [-5.34, 2.67, 20.98], [-2.67, 0.0, 20.98], [-8.01, 2.67, 20.98], [-5.34, 8.01, 20.98], [-8.01, 0.0, 20.98], [-8.01, 8.01, 20.98], [-3.95, 9.29, 22.26], [-6.74, 1.4, 22.26], [-3.95, 3.95, 22.26], [-1.4, 1.4, 22.26], [-8.01, 2.67, 23.66], [-8.01, 8.01, 23.66], [-1.4, 9.29, 25.05], [-3.95, 6.74, 25.05], [-6.74, 9.29, 25.05], [-3.95, 1.4, 25.05], [-5.34, 2.67, 26.33], [-2.67, 0.0, 26.33], [-8.01, 2.67, 26.33], [-5.34, 8.01, 26.33], [-8.01, 0.0, 26.33], [-8.01, 8.01, 26.33], [-3.95, 9.29, 27.6], [-6.74, 1.4, 27.6], [-3.95, 3.95, 27.6], [-1.4, 1.4, 27.6], [-8.0, 2.69, 29.02], [-8.05, 7.98, 28.98], [-1.38, 9.31, 30.46], [-3.89, 6.76, 30.42], [-6.75, 9.29, 30.32], [-3.96, 1.37, 30.38], [-5.32, 2.67, 31.66], [-2.7, 0.02, 31.72], [-8.0, 2.68, 31.72], [-5.32, 8.08, 31.61], [-7.95, 0.02, 31.67], [-8.01, 8.01, 31.6], [-3.95, 9.29, 32.95], [-6.7, 1.42, 32.96], [-3.92, 3.96, 32.89], [-1.36, 1.45, 32.95], [-7.2, 8.74, 33.9], [-10.11, 2.02, 52.38], [-2.1, 3.45, 52.37], [-4.76, 2.0, 52.38], [-7.41, 3.43, 52.35], [-1.25, 1.81, 52.52], [-3.92, 3.65, 52.62], [-6.57, 1.85, 52.57], [-9.19, 3.61, 52.56], [-4.64, 9.87, 51.06], [-7.3, 0.93, 51.05], [-9.96, 4.51, 51.06], [-1.94, 0.93, 51.03], [-6.64, 4.46, 51.0], [-9.28, 0.95, 51.02], [-1.27, 9.87, 51.01], [-3.88, 0.96, 51.02], [-9.99, 1.84, 49.41], [-1.96, 3.61, 49.41], [-4.63, 1.83, 49.41], [-7.3, 3.61, 49.4], [-1.31, 1.78, 49.42], [-3.95, 3.64, 49.44], [-6.62, 1.84, 49.43], [-9.24, 3.63, 49.43], [-4.64, 9.85, 47.85], [-7.3, 0.94, 47.85], [-9.97, 4.49, 47.85], [-1.95, 0.94, 47.85], [-6.64, 4.45, 47.85], [-9.28, 0.96, 47.85], [-1.28, 9.86, 47.85], [-3.89, 0.96, 47.85], [-9.98, 1.84, 46.27], [-1.96, 3.61, 46.27], [-4.63, 1.82, 46.27], [-7.29, 3.61, 46.27], [-1.3, 1.78, 46.27], [-3.94, 3.63, 46.27], [-6.62, 1.85, 46.27], [-9.23, 3.63, 46.27], [-4.64, 9.85, 44.69], [-7.3, 0.94, 44.69], [-9.97, 4.49, 44.69], [-1.95, 0.94, 44.69], [-6.64, 4.45, 44.69], [-9.28, 0.96, 44.69], [-1.28, 9.86, 44.69], [-3.89, 0.96, 44.69], [-9.98, 1.84, 43.1], [-1.96, 3.61, 43.1], [-4.63, 1.82, 43.1], [-7.29, 3.61, 43.1], [-1.3, 1.78, 43.1], [-3.94, 3.63, 43.1], [-6.62, 1.85, 43.11], [-9.23, 3.63, 43.1], [-4.64, 9.85, 41.52], [-7.3, 0.94, 41.52], [-9.97, 4.49, 41.52], [-1.95, 0.94, 41.52], [-6.64, 4.45, 41.52], [-9.28, 0.96, 41.52], [-1.28, 9.86, 41.52], [-3.89, 0.96, 41.52], [-9.99, 1.83, 39.94], [-1.96, 3.61, 39.95], [-4.62, 1.82, 39.94], [-7.29, 3.61, 39.95], [-1.3, 1.78, 39.95], [-3.94, 3.63, 39.95], [-6.61, 1.85, 39.95], [-9.23, 3.62, 39.95], [-4.63, 9.85, 38.37], [-7.3, 0.94, 38.37], [-9.96, 4.5, 38.37], [-1.95, 0.93, 38.37], [-6.65, 4.44, 38.39], [-9.29, 0.96, 38.37], [-1.27, 9.85, 38.38], [-3.89, 0.95, 38.37], [-9.97, 1.84, 36.74], [-1.96, 3.6, 36.81], [-4.61, 1.83, 36.74], [-7.27, 3.6, 36.78], [-1.29, 1.79, 36.79], [-3.93, 3.62, 36.79], [-6.6, 1.84, 36.78], [-9.22, 3.62, 36.78], [-4.67, 9.98, 35.32], [-7.41, 0.87, 35.31], [-10.0, 4.62, 35.33], [-2.03, 0.81, 35.34], [-6.58, 4.48, 35.32], [-9.26, 0.96, 35.21], [-1.23, 9.86, 35.26], [-3.84, 0.95, 35.26], [-10.11, 7.37, 52.38], [-2.1, 8.79, 52.37], [-4.76, 7.35, 52.38], [-7.41, 8.78, 52.35], [-1.25, 7.15, 52.52], [-3.92, 8.99, 52.62], [-6.57, 7.2, 52.57], [-9.19, 8.95, 52.56], [-4.64, 4.53, 51.06], [-7.3, 6.27, 51.05], [-9.96, 9.85, 51.06], [-1.94, 6.27, 51.03], [-6.64, 9.8, 51.0], [-9.28, 6.3, 51.02], [-1.27, 4.53, 51.01], [-3.88, 6.3, 51.02], [-9.99, 7.18, 49.41], [-1.96, 8.95, 49.41], [-4.63, 7.17, 49.41], [-7.3, 8.95, 49.4], [-1.31, 7.12, 49.42], [-3.95, 8.98, 49.44], [-6.62, 7.18, 49.43], [-9.24, 8.97, 49.43], [-4.64, 4.51, 47.85], [-7.3, 6.28, 47.85], [-9.97, 9.84, 47.85], [-1.95, 6.28, 47.85], [-6.64, 9.79, 47.85], [-9.28, 6.3, 47.85], [-1.28, 4.52, 47.85], [-3.89, 6.3, 47.85], [-9.98, 7.18, 46.27], [-1.96, 8.95, 46.27], [-4.63, 7.16, 46.27], [-7.29, 8.96, 46.27], [-1.3, 7.12, 46.27], [-3.94, 8.97, 46.27], [-6.62, 7.19, 46.27], [-9.23, 8.97, 46.27], [-4.64, 4.51, 44.69], [-7.3, 6.28, 44.69], [-9.97, 9.84, 44.69], [-1.95, 6.28, 44.69], [-6.64, 9.79, 44.69], [-9.28, 6.3, 44.69], [-1.28, 4.52, 44.69], [-3.89, 6.3, 44.69], [-9.98, 7.18, 43.1], [-1.96, 8.95, 43.1], [-4.63, 7.16, 43.1], [-7.29, 8.96, 43.1], [-1.3, 7.12, 43.1], [-3.94, 8.97, 43.1], [-6.62, 7.19, 43.11], [-9.23, 8.97, 43.1], [-4.64, 4.51, 41.52], [-7.3, 6.28, 41.52], [-9.97, 9.84, 41.52], [-1.95, 6.28, 41.52], [-6.64, 9.79, 41.52], [-9.28, 6.3, 41.52], [-1.28, 4.52, 41.52], [-3.89, 6.3, 41.52], [-9.99, 7.18, 39.94], [-1.96, 8.95, 39.94], [-4.62, 7.16, 39.94], [-7.29, 8.95, 39.95], [-1.3, 7.13, 39.95], [-3.94, 8.97, 39.95], [-6.61, 7.19, 39.95], [-9.23, 8.96, 39.95], [-4.65, 4.51, 38.37], [-7.3, 6.28, 38.38], [-9.97, 9.84, 38.38], [-1.95, 6.29, 38.37], [-6.64, 9.8, 38.39], [-9.28, 6.31, 38.37], [-1.27, 4.53, 38.38], [-3.89, 6.3, 38.38], [-9.97, 7.19, 36.74], [-1.94, 8.94, 36.75], [-4.61, 7.17, 36.74], [-7.29, 8.94, 36.82], [-1.28, 7.12, 36.78], [-3.93, 8.96, 36.78], [-6.61, 7.2, 36.79], [-9.22, 8.97, 36.78], [-4.75, 4.67, 35.36], [-7.41, 6.14, 35.37], [-10.08, 9.98, 35.36], [-2.03, 6.2, 35.32], [-6.58, 9.82, 35.32], [-9.26, 6.32, 35.22], [-1.22, 4.52, 35.28], [-3.84, 6.28, 35.26]], "relaxed_positions_A": [[-2.68, 8.01, 7.86], [-6.72, 3.96, 9.03], [-9.32, 1.37, 9.03], [-1.42, 3.92, 9.0], [-9.27, 6.75, 9.0], [-10.68, 7.97, 10.29], [-8.06, 5.35, 10.29], [-2.67, 8.01, 10.34], [-0.01, 2.7, 10.29], [-2.64, 5.33, 10.29], [-2.67, 2.67, 10.24], [-9.29, 3.94, 11.59], [-1.41, 6.74, 11.59], [-9.29, 9.28, 11.55], [-6.74, 6.74, 11.55], [-2.67, 8.02, 12.99], [-2.67, 2.67, 12.95], [-6.74, 3.95, 14.37], [-9.29, 1.4, 14.37], [-1.4, 3.95, 14.37], [-9.29, 6.74, 14.37], [0.0, 8.01, 15.64], [-8.01, 5.34, 15.64], [-2.67, 8.01, 15.64], [0.0, 2.67, 15.64], [-2.67, 5.34, 15.64], [-2.67, 2.67, 15.64], [-9.29, 3.95, 16.92], [-1.4, 6.74, 16.92], [-9.29, 9.29, 16.92], [-6.74, 6.74, 16.92], [-2.67, 8.01, 18.31], [-2.67, 2.67, 18.31], [-6.74, 3.95, 19.71], [-9.29, 1.4, 19.71], [-1.4, 3.95, 19.71], [-9.29, 6.74, 19.71], [0.0, 8.01, 20.98], [-8.01, 5.34, 20.98], [-2.67, 8.01, 20.98], [0.0, 2.67, 20.98], [-2.67, 5.34, 20.98], [-2.67, 2.67, 20.98], [-9.29, 3.95, 22.26], [-1.4, 6.74, 22.26], [-9.29, 9.29, 22.26], [-6.74, 6.74, 22.26], [-2.67, 8.01, 23.66], [-2.67, 2.67, 23.66], [-6.74, 3.95, 25.05], [-9.29, 1.4, 25.05], [-1.4, 3.95, 25.05], [-9.29, 6.74, 25.05], [0.0, 8.01, 26.33], [-8.01, 5.34, 26.33], [-2.67, 8.01, 26.33], [0.0, 2.67, 26.33], [-2.67, 5.34, 26.33], [-2.67, 2.67, 26.33], [-9.29, 3.95, 27.6], [-1.4, 6.74, 27.6], [-9.29, 9.29, 27.6], [-6.74, 6.74, 27.6], [-2.63, 8.05, 29.01], [-2.69, 2.65, 28.97], [-6.73, 3.97, 30.43], [-9.26, 1.43, 30.4], [-1.39, 3.95, 30.33], [-9.31, 6.72, 30.39], [-10.67, 8.01, 31.7], [-8.03, 5.36, 31.7], [-2.66, 8.04, 31.72], [-10.66, 2.74, 31.64], [-2.59, 5.38, 31.65], [-2.67, 2.68, 31.6], [-9.28, 3.94, 32.95], [-1.38, 6.78, 32.99], [-9.22, 9.31, 32.9], [-6.68, 6.81, 32.89], [-1.93, 3.41, 33.93], [-8.02, 2.67, 7.86], [-1.38, 9.3, 9.03], [-3.97, 6.71, 9.03], [-6.76, 9.26, 9.0], [-3.93, 1.41, 9.0], [-5.34, 2.62, 10.29], [-2.71, 0.0, 10.29], [-8.02, 2.67, 10.34], [-5.35, 8.05, 10.29], [-7.98, 10.67, 10.29], [-8.02, 8.01, 10.24], [-3.95, 9.28, 11.59], [-6.75, 1.39, 11.59], [-3.95, 3.94, 11.55], [-1.4, 1.39, 11.55], [-8.02, 2.67, 12.99], [-8.01, 8.01, 12.95], [-1.4, 9.29, 14.37], [-3.95, 6.74, 14.37], [-6.74, 9.29, 14.37], [-3.95, 1.4, 14.37], [-5.34, 2.67, 15.64], [-2.67, 0.0, 15.64], [-8.01, 2.67, 15.64], [-5.34, 8.01, 15.64], [-8.01, 0.0, 15.64], [-8.01, 8.01, 15.64], [-3.95, 9.29, 16.92], [-6.74, 1.4, 16.92], [-3.95, 3.95, 16.92], [-1.4, 1.4, 16.92], [-8.01, 2.67, 18.31], [-8.01, 8.01, 18.31], [-1.4, 9.29, 19.71], [-3.95, 6.74, 19.71], [-6.74, 9.29, 19.71], [-3.95, 1.4, 19.71], [-5.34, 2.67, 20.98], [-2.67, 0.0, 20.98], [-8.01, 2.67, 20.98], [-5.34, 8.01, 20.98], [-8.01, 0.0, 20.98], [-8.01, 8.01, 20.98], [-3.95, 9.29, 22.26], [-6.74, 1.4, 22.26], [-3.95, 3.95, 22.26], [-1.4, 1.4, 22.26], [-8.01, 2.67, 23.66], [-8.01, 8.01, 23.66], [-1.4, 9.29, 25.05], [-3.95, 6.74, 25.05], [-6.74, 9.29, 25.05], [-3.95, 1.4, 25.05], [-5.34, 2.67, 26.33], [-2.67, 0.0, 26.33], [-8.01, 2.67, 26.33], [-5.34, 8.01, 26.33], [-8.01, 0.0, 26.33], [-8.01, 8.01, 26.33], [-3.95, 9.29, 27.6], [-6.74, 1.4, 27.6], [-3.95, 3.95, 27.6], [-1.4, 1.4, 27.6], [-7.99, 2.7, 29.01], [-8.05, 7.98, 28.97], [-1.38, 9.31, 30.45], [-3.9, 6.77, 30.39], [-6.75, 9.3, 30.3], [-3.96, 1.38, 30.38], [-5.33, 2.67, 31.66], [-2.69, 0.02, 31.71], [-8.0, 2.69, 31.71], [-5.32, 8.09, 31.59], [-7.95, 0.03, 31.63], [-8.01, 8.02, 31.59], [-3.96, 9.29, 32.94], [-6.71, 1.42, 32.95], [-3.9, 3.97, 32.88], [-1.36, 1.46, 32.94], [-7.27, 8.7, 33.96], [-10.11, 2.02, 52.41], [-2.11, 3.44, 52.4], [-4.76, 2.0, 52.41], [-7.41, 3.43, 52.37], [-1.25, 1.81, 52.54], [-3.92, 3.64, 52.64], [-6.58, 1.85, 52.6], [-9.19, 3.6, 52.59], [-4.64, 9.86, 51.09], [-7.3, 0.92, 51.08], [-9.96, 4.5, 51.08], [-1.94, 0.92, 51.06], [-6.64, 4.45, 51.03], [-9.28, 0.95, 51.05], [-1.27, 9.86, 51.04], [-3.88, 0.95, 51.05], [-9.99, 1.83, 49.44], [-1.96, 3.6, 49.44], [-4.63, 1.82, 49.44], [-7.3, 3.6, 49.43], [-1.31, 1.77, 49.45], [-3.95, 3.63, 49.47], [-6.62, 1.84, 49.46], [-9.24, 3.62, 49.46], [-4.64, 9.84, 47.88], [-7.3, 0.93, 47.88], [-9.97, 4.49, 47.88], [-1.95, 0.94, 47.88], [-6.64, 4.44, 47.88], [-9.28, 0.95, 47.88], [-1.28, 9.86, 47.88], [-3.89, 0.95, 47.88], [-9.98, 1.83, 46.3], [-1.96, 3.6, 46.3], [-4.63, 1.82, 46.3], [-7.29, 3.61, 46.3], [-1.3, 1.77, 46.29], [-3.94, 3.62, 46.3], [-6.62, 1.84, 46.3], [-9.23, 3.62, 46.3], [-4.64, 9.84, 44.71], [-7.3, 0.93, 44.71], [-9.97, 4.49, 44.71], [-1.95, 0.94, 44.71], [-6.64, 4.44, 44.71], [-9.28, 0.95, 44.71], [-1.28, 9.86, 44.71], [-3.89, 0.95, 44.71], [-9.98, 1.83, 43.13], [-1.96, 3.6, 43.13], [-4.63, 1.82, 43.13], [-7.29, 3.61, 43.13], [-1.3, 1.77, 43.13], [-3.94, 3.62, 43.13], [-6.62, 1.84, 43.13], [-9.23, 3.62, 43.13], [-4.64, 9.84, 41.55], [-7.3, 0.93, 41.55], [-9.97, 4.49, 41.55], [-1.95, 0.94, 41.55], [-6.64, 4.44, 41.55], [-9.28, 0.95, 41.55], [-1.28, 9.86, 41.55], [-3.89, 0.95, 41.55], [-9.99, 1.83, 39.97], [-1.96, 3.61, 39.97], [-4.62, 1.82, 39.97], [-7.29, 3.6, 39.98], [-1.3, 1.78, 39.97], [-3.94, 3.62, 39.97], [-6.61, 1.84, 39.97], [-9.23, 3.62, 39.97], [-4.64, 9.84, 38.39], [-7.31, 0.94, 38.4], [-9.96, 4.49, 38.4], [-1.95, 0.92, 38.4], [-6.65, 4.43, 38.41], [-9.29, 0.96, 38.39], [-1.27, 9.85, 38.4], [-3.89, 0.95, 38.39], [-9.98, 1.83, 36.77], [-1.97, 3.59, 36.84], [-4.61, 1.82, 36.76], [-7.27, 3.59, 36.79], [-1.29, 1.79, 36.82], [-3.93, 3.62, 36.8], [-6.6, 1.84, 36.79], [-9.22, 3.61, 36.79], [-4.68, 9.97, 35.34], [-7.42, 0.87, 35.34], [-10.01, 4.61, 35.35], [-2.03, 0.8, 35.39], [-6.59, 4.48, 35.32], [-9.27, 0.96, 35.22], [-1.23, 9.86, 35.27], [-3.84, 0.94, 35.27], [-10.11, 7.36, 52.41], [-2.11, 8.78, 52.4], [-4.76, 7.34, 52.41], [-7.41, 8.77, 52.37], [-1.25, 7.15, 52.54], [-3.92, 8.98, 52.64], [-6.58, 7.19, 52.6], [-9.19, 8.94, 52.59], [-4.64, 4.52, 51.09], [-7.3, 6.27, 51.08], [-9.96, 9.85, 51.08], [-1.94, 6.27, 51.06], [-6.64, 9.8, 51.03], [-9.28, 6.29, 51.05], [-1.27, 4.52, 51.04], [-3.88, 6.29, 51.05], [-9.99, 7.17, 49.44], [-1.96, 8.95, 49.44], [-4.63, 7.17, 49.44], [-7.3, 8.94, 49.43], [-1.31, 7.11, 49.45], [-3.95, 8.98, 49.47], [-6.62, 7.18, 49.46], [-9.24, 8.97, 49.46], [-4.64, 4.5, 47.88], [-7.3, 6.27, 47.88], [-9.97, 9.83, 47.88], [-1.95, 6.28, 47.88], [-6.64, 9.79, 47.88], [-9.28, 6.29, 47.88], [-1.28, 4.51, 47.88], [-3.89, 6.29, 47.88], [-9.98, 7.17, 46.3], [-1.96, 8.94, 46.3], [-4.63, 7.16, 46.3], [-7.29, 8.95, 46.3], [-1.3, 7.11, 46.29], [-3.94, 8.97, 46.3], [-6.62, 7.18, 46.3], [-9.23, 8.96, 46.3], [-4.64, 4.5, 44.71], [-7.3, 6.27, 44.71], [-9.97, 9.83, 44.71], [-1.95, 6.28, 44.71], [-6.64, 9.79, 44.71], [-9.28, 6.29, 44.71], [-1.28, 4.51, 44.71], [-3.89, 6.29, 44.71], [-9.98, 7.17, 43.13], [-1.96, 8.94, 43.13], [-4.63, 7.16, 43.13], [-7.29, 8.95, 43.13], [-1.3, 7.11, 43.13], [-3.94, 8.97, 43.13], [-6.62, 7.18, 43.13], [-9.23, 8.96, 43.13], [-4.64, 4.5, 41.55], [-7.3, 6.27, 41.55], [-9.97, 9.83, 41.55], [-1.95, 6.28, 41.55], [-6.64, 9.79, 41.55], [-9.28, 6.29, 41.55], [-1.28, 4.51, 41.55], [-3.89, 6.29, 41.55], [-9.98, 7.17, 39.97], [-1.96, 8.95, 39.97], [-4.62, 7.16, 39.97], [-7.29, 8.95, 39.98], [-1.3, 7.12, 39.97], [-3.94, 8.96, 39.97], [-6.61, 7.19, 39.97], [-9.23, 8.96, 39.97], [-4.65, 4.5, 38.4], [-7.3, 6.27, 38.41], [-9.97, 9.83, 38.4], [-1.95, 6.28, 38.4], [-6.64, 9.79, 38.41], [-9.29, 6.3, 38.39], [-1.27, 4.52, 38.41], [-3.89, 6.29, 38.4], [-9.98, 7.18, 36.77], [-1.95, 8.94, 36.77], [-4.61, 7.16, 36.77], [-7.29, 8.94, 36.85], [-1.29, 7.11, 36.8], [-3.93, 8.95, 36.79], [-6.6, 7.2, 36.82], [-9.22, 8.96, 36.8], [-4.75, 4.66, 35.39], [-7.41, 6.15, 35.4], [-10.08, 9.98, 35.39], [-2.04, 6.2, 35.34], [-6.59, 9.81, 35.33], [-9.26, 6.31, 35.23], [-1.23, 4.51, 35.29], [-3.85, 6.27, 35.27]], "largest_force_eV_per_A": 0.037}, "notes_on_the_results": {"warnings": ["Cu₃VS₄'s bare levels, and so the dipole, are those of its partly filled plane, and may be far from a real surface's. So may the line-up, where the crystals hardly bond.", "Alone, the slab of Cu₃VS₄ has rearranged, moving an atom of Cu by 3.8 Å. Its bare levels are that slab's, and the work is measured against it.", "The method joins the film to the table's slab again only where under 0.5 J/m² of work is left, so this joined cell is the search's own, and may not be the lowest. A lower one would have a higher work, and could have another line-up and dipole.", "The comparison with measurements had each search's own bare slabs and joined cell, so it doesn't test a work that is found this way."]}, "run_times": ["structure search with the learned potential PET-MAD and D3 (352 atoms): 761 s on 16 vCPUs (Intel Xeon).", "r²SCAN+rVV10 potentials and edges of a bulk crystal in our DFT code, 2 runs (8 atoms): 8 s each on 16 vCPUs (AMD EPYC, Intel Xeon).", "HSE06 band edges of a bulk crystal in our DFT code, 2 runs (8 atoms): 13 to 14 s each on 16 vCPUs (AMD EPYC, Intel Xeon).", "r²SCAN+rVV10 relaxation of a slab in our DFT code, 3 runs (160 to 352 atoms): 225 to 3,092 s each on 16 vCPUs (AMD EPYC).", "r²SCAN+rVV10 single point of a slab in our DFT code, 3 runs (160 to 352 atoms): 95 to 1,062 s each on 16 vCPUs (AMD EPYC).", "r²SCAN+rVV10 single point of the table's slab in our DFT code (160 atoms): 102 s on 16 vCPUs (Intel Xeon).", "HSE06 band edges of Cu₃VS₄, at listed points and over the zone, in our DFT code (8 atoms): 15 s on 16 vCPUs (Intel Xeon).", "HSE06 band edges of AlGa₃N₄, at listed points and over the zone, in our DFT code (8 atoms): 19 s on 16 vCPUs (AMD EPYC)."]}